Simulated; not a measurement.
{"subject": "Diffusion of N along the coincidence interface of Cu(111) with N-terminated WC-type TaN(0001)", "series": ["Solutes and the host's own atoms diffusing along the coincidence interface of Cu(111) with N-terminated WC-type TaN(0001), in which the moving element changes", "Diffusion of N along interfaces of Cu (fcc), in which the liner or cap changes"], "method": "Plane-wave PAW r²SCAN, at a cutoff of 510 eV, with no spin–orbit coupling, zero-point energy, tunnelling or entropy. The periodic cell has 147 sites and one defect, 8.8 Å from its images. Its size is fixed, as are the atoms at its second interface, 14.0 Å away through the Cu and 9.9 Å on the other side. The perfect crystal's cell has 108 sites, and meshes that are about as dense. A learned potential proposed the defect's forms and the hops between them, some of several atoms at once, from 4.5 Å into the Cu, where heights are negative, to 1.0 Å beyond the interface. The guest wasn't tried on the sites of the TaN or inside that, where it may lie lower. An optimiser of ours then relaxed on r²SCAN's forces the forms that might be lowest, and the forms and saddles of the lowest routes, aiming at 0.03 eV/Å, on 6 k-points and with a Gaussian smearing of 0.25 eV. Those runs had no spin. Hops in which atoms pass from site to site in a ring round the cell were left out. Each relaxed hop was traced from end to end, in steps that move no atom by more than about 1 Å, so a short one may have no points but its ends and its top. No frequencies were calculated. Each energy is a single point on 35 k-points, with a search for lower electronic states, extrapolated from a smearing of 0.15 eV. There the program solves a few k-points and interpolates to the rest, and the search's trials take a coarser mesh. The other methods are such single points on r²SCAN's deciding structures, on 35 k-points, scaled to their own volume of Cu: PBEsol (480 eV, lengths × 0.9964) and RPBE (480 eV, lengths × 1.0269). Lengths, charges and moments are r²SCAN's. A route is a chain of hops that carries N on without end, at least partly along the named direction, and its migration barrier is its highest point over that defect's lowest form. Each activation energy counts from the lowest state in its own cell, so where the interface binds the mover it can have a higher one than the crystal and still carry more. An activation energy adds the cost of forming that defect from the lowest state of N in the same cell, with the host's atoms taken from or given to the perfect crystal. N was made to travel only as an interstitial.", "known_errors": "In random cases without a gap, a second search, twice as hard and on another potential, changed the easiest direction's value by 0.03 eV on average (2% of the mean value), and by over 0.1 eV in 4 of 32, and the other direction's by 0.02 eV on average (1% of the mean value), and by over 0.1 eV in 3 of 32. In tests, mostly of metals' grain boundaries, a new search in a cell of about twice the area changed the easiest direction's value by 0.15 eV on average (8% of the mean value), and by over 0.1 eV in 7 of 12, and the other direction's by 0.13 eV on average (6% of the mean value), and by over 0.1 eV in 3 of 11. One ordered boundary or interface at 0 K isn't a real one, which is more disordered and has many routes.", "lab_check": "This sort missed its lab check, of activation energies along wires' interfaces. Differences between liners or caps were off by 0.39 eV, or 128% of their measured size. Real liners and caps are often amorphous, and ours are crystals.", "clean_interface": {"method": "r²SCAN", "surface_cells_of_wire_and_partner": [4, 3], "angle_between_their_shortest_lattice_vectors_deg": 30.0, "wire_strain_percent": 0, "partner_principal_strains_percent": [-0.6, -0.6], "wire_thickness_A": 14.0, "partner_thickness_A": 9.9, "wire_atoms_in_a_full_layer": 12, "wire_atoms_added_at_the_interface": 0, "wires_outer_layers": [{"atoms": 12, "spacing_from_the_partners_first_layer_A": 1.65}], "pairs_across_the_interface": {"Cu-N": {"shortest_A": 1.88, "within_2.44_A": {"pairs_per_nm2": 31.6, "mean_A": 2.1}}, "Cu-Ta": {"shortest_A": 2.92, "within_3.62_A": {"pairs_per_nm2": 40.6, "mean_A": 3.34}}}, "work_of_parting_one_layer_within_the_wire_J_m2": 3.32, "found_by": "learned potentials' searches over translations and the number of the wire's atoms, with the lowest forms relaxed in r²SCAN. The orientation and termination were chosen, and the interface was kept sharp."}, "in_the_perfect_crystal": [{"defect": "N on a site", "searched": {"PET-MAD": {"starts": 5, "forms": 1}, "r²SCAN": {"forms": 1}}, "forms": [{"form": "A", "N": {"neighbours_A": {"Cu": [1.88, 1.89, 1.89, 1.89, 1.98]}, "next_atom_beyond_those_A": 3.03, "Voronoi_volume_A3": 9.6, "from_the_nearest_Cu_site_A": 1.63, "Bader_charge_e": -1.16}, "over_the_lowest_form_eV": {"r²SCAN": 0.0}}], "lowest_form_over_the_lowest_state_of_N_here_eV": {"r²SCAN": 0.8, "PBEsol": 0.87, "RPBE": 0.69}}, {"defect": "N as an interstitial", "searched": {"PET-MAD": {"starts": 23, "forms": 2, "paths": 8}, "r²SCAN": {"forms": 2, "paths": 1, "further_tops_looked_at": 3}}, "forms": [{"form": "A", "N": {"neighbours_A": {"Cu": [1.91, 1.91, 1.91, 1.91, 1.91, 1.92]}, "next_atom_beyond_those_A": 3.14, "Voronoi_volume_A3": 7.0, "Bader_charge_e": -1.26}, "over_the_lowest_form_eV": {"r²SCAN": 0.0}}, {"form": "B", "N": {"neighbours_A": {"Cu": [1.81, 1.81, 1.81, 1.82]}, "next_atom_beyond_those_A": 2.98, "Voronoi_volume_A3": 8.7, "Bader_charge_e": -1.09}, "over_the_lowest_form_eV": {"r²SCAN": 1.08}}], "lowest_form_over_the_lowest_state_of_N_here_eV": {"r²SCAN": 0.0, "PBEsol": 0.0, "RPBE": 0.0}, "main_hops": [{"hop": 1, "between_forms": ["A", "B"], "atoms_that_move_A": [["N", 1.55]], "N_at_the_top": {"neighbours_A": {"Cu": [1.81, 1.81, 1.81, 1.82]}, "next_atom_beyond_those_A": 2.98, "Voronoi_volume_A3": 8.7, "Bader_charge_e": -1.09}, "top": "Its higher end, as no barrier was found between the two.", "top_over_its_two_ends_eV": {"r²SCAN": [1.08, 0.0]}, "top_over_the_lowest_form_eV": {"r²SCAN": 1.08}}], "lowest_route_in_any_direction": {"hops_in_a_repeat": 2, "repeat_A": 2.53, "highest_hop": 1, "migration_barrier_eV": {"r²SCAN": 1.08, "PBEsol": 1.08, "RPBE": 0.86}}}], "at_the_interface": [{"defect": "N on a site", "searched": {"PET-MAD": {"starts": 20, "forms": 4}, "r²SCAN": {"forms": 2}}, "forms": [{"form": "A", "N": {"height_A": -1.84, "neighbours_A": {"Cu": [1.89, 1.89, 1.89, 1.9, 1.9]}, "next_atom_beyond_those_A": 2.74, "Voronoi_volume_A3": 9.1, "from_the_nearest_Cu_site_A": 1.74, "Bader_charge_e": -1.17}, "over_the_lowest_form_eV": {"r²SCAN": 0.0}}], "lowest_form_over_the_lowest_state_of_N_here_eV": {"r²SCAN": 0.15, "PBEsol": 0.21, "RPBE": 0.0}}, {"defect": "N as an interstitial", "searched": {"PET-MAD": {"starts": 85, "forms": 15, "paths": 73}, "r²SCAN": {"forms": 4, "paths": 2, "further_tops_looked_at": 15}}, "forms": [{"form": "A", "N": {"height_A": -1.81, "neighbours_A": {"Cu": [1.93, 1.93, 1.93, 1.93, 1.93, 1.94]}, "next_atom_beyond_those_A": 2.71, "Voronoi_volume_A3": 7.2, "Bader_charge_e": -1.25}, "over_the_lowest_form_eV": {"r²SCAN": 0.0}}, {"form": "B", "N": {"height_A": -3.93, "neighbours_A": {"Cu": [1.9, 1.91, 1.91, 1.91, 1.92, 1.92]}, "next_atom_beyond_those_A": 3.08, "Voronoi_volume_A3": 7.0, "Bader_charge_e": -1.26}, "over_the_lowest_form_eV": {"r²SCAN": 0.05}}, {"form": "C", "N": {"height_A": -3.9, "neighbours_A": {"Cu": [1.91, 1.91, 1.91, 1.92, 1.92, 1.92]}, "next_atom_beyond_those_A": 2.95, "Voronoi_volume_A3": 7.0, "Bader_charge_e": -1.24}, "over_the_lowest_form_eV": {"r²SCAN": 0.25}}], "lowest_form_over_the_lowest_state_of_N_here_eV": {"r²SCAN": 0.0, "PBEsol": 0.0, "RPBE": 0.0}, "main_hops": [{"hop": 1, "between_forms": ["B", "B"], "atoms_that_move_A": [["N", 2.46]], "N_at_the_top": {"height_A": -3.94, "neighbours_A": {"Cu": [1.8, 1.8, 2.01, 2.04, 2.09, 2.17]}, "next_atom_beyond_those_A": 2.81, "Voronoi_volume_A3": 7.7, "Bader_charge_e": -1.2}, "top_over_its_two_ends_eV": {"r²SCAN": [0.86, 0.86]}, "top_over_the_lowest_form_eV": {"r²SCAN": 0.91}}, {"hop": 2, "between_forms": ["B", "C"], "atoms_that_move_A": [["N", 2.51]], "N_at_the_top": {"height_A": -3.9, "neighbours_A": {"Cu": [1.8, 1.8, 2.01, 2.02, 2.19, 2.19]}, "next_atom_beyond_those_A": 2.75, "Voronoi_volume_A3": 7.8, "Bader_charge_e": -1.18}, "top_over_its_two_ends_eV": {"r²SCAN": [1.08, 0.88]}, "top_over_the_lowest_form_eV": {"r²SCAN": 1.13}}], "lowest_route_along_[-101]": {"hops_in_a_repeat": 3, "repeat_A": {"[-101]": 2.53, "[1-21]": 4.38}, "highest_hop": 2, "migration_barrier_eV": {"r²SCAN": 1.13, "PBEsol": 1.1, "RPBE": 0.91}}, "lowest_route_along_[1-21]": {"hops_in_a_repeat": 3, "repeat_A": {"[-101]": 2.53, "[1-21]": 4.38}, "highest_hop": 2, "migration_barrier_eV": {"r²SCAN": 1.13, "PBEsol": 1.1, "RPBE": 0.91}}}], "result": {"in the perfect crystal": {"carried_in_r²SCAN_by": "N as an interstitial", "activation_energy_eV": {"r²SCAN": 1.08, "PBEsol": 1.08, "RPBE": 0.86}}, "along [-101]": {"carried_in_r²SCAN_by": "N as an interstitial", "activation_energy_eV": {"r²SCAN": 1.13, "PBEsol": 1.1, "RPBE": 0.91}}, "along [1-21]": {"carried_in_r²SCAN_by": "N as an interstitial", "activation_energy_eV": {"r²SCAN": 1.13, "PBEsol": 1.1, "RPBE": 0.91}}, "segregation_energy_eV_negative_if_bound": {"r²SCAN": -0.06, "PBEsol": -0.03, "RPBE": -0.1}, "easiest_top_over_the_lowest_state_in_the_perfect_crystal_eV": {"r²SCAN": 1.07, "PBEsol": 1.07, "RPBE": 0.81}, "easiest_direction_less_the_perfect_crystal_eV": {"r²SCAN": 0.05, "PBEsol": 0.02, "RPBE": 0.05}, "agreement": "In r²SCAN, PBEsol and RPBE the difference is within 0.05 eV of zero.", "with_the_segregation_energy_counted": {"about": "That difference plus the segregation energy is the change in the activation energy of the flux of N, while it's dilute and in equilibrium with the perfect crystal. A strongly bound one soon fills its sites, and then gains less.", "easiest_direction_less_the_perfect_crystal_eV": {"r²SCAN": -0.01, "PBEsol": -0.01, "RPBE": -0.05}, "agreement": "In r²SCAN, PBEsol and RPBE the difference is within 0.05 eV of zero."}, "log10_rates": {"about": "The common logarithm of (kT/h) exp(−E/kT), per second, with that activation energy as E. The prefactor is assumed, and entropies and correlation are left out, so it may be off by a few powers of ten.", "at_100_C": {"easiest direction": {"r²SCAN": -2.4, "PBEsol": -2.0, "RPBE": 0.6, "spread": 3.0}, "perfect crystal": {"r²SCAN": -1.7, "PBEsol": -1.7, "RPBE": 1.3, "spread": 3.0}}, "at_400_C": {"easiest direction": {"r²SCAN": 4.7, "PBEsol": 4.9, "RPBE": 6.3, "spread": 1.6}, "perfect crystal": {"r²SCAN": 5.1, "PBEsol": 5.1, "RPBE": 6.7, "spread": 1.6}}}}, "structures": {"of": "N as an interstitial, at the interface, relaxed in r²SCAN", "cell_A": [[7.5849, 4.3791, 0.0], [-7.5849, 4.3791, 0.0], [0.0, 0.0, 23.9352]], "interface_at_z_A": 11.97, "symbols": "Cu Cu Cu Cu Ta Ta Ta N N N Cu Cu Cu Cu Ta Ta Ta N N N Cu Cu Cu Cu Ta Ta Ta N N N Cu Cu Cu Cu Cu Cu Cu Cu Cu Cu Cu Cu Cu Cu Cu Cu Cu Cu Cu Cu Cu Cu Cu Cu N N N Ta Ta Ta N N N Ta Ta Ta N N N Cu Cu Cu Cu Cu Cu Cu Cu Cu Cu Cu Cu Cu Cu Cu Cu Cu Cu Cu Cu Cu Cu Cu Cu N N N Ta Ta Ta N N N Ta Ta Ta N N N Cu Cu Cu Cu Cu Cu Cu Cu Cu Cu Cu Cu Cu Cu Cu Cu Cu Cu Cu Cu Cu Cu Cu Cu N N N Ta Ta Ta N N N Ta Ta Ta N N N N", "lowest_form_A": [[1.68, 2.92, 22.86], [2.97, 0.68, 22.65], [0.45, 0.78, 22.65], [-0.9, 2.92, 22.65], [-1.68, 2.92, 19.83], [3.37, 0.01, 19.83], [0.84, 1.46, 19.83], [1.68, 2.92, 20.98], [1.68, 0.0, 21.09], [-0.84, 1.46, 21.1], [-0.84, 7.3, 22.86], [0.45, 5.06, 22.65], [-2.08, 5.16, 22.65], [-3.43, 7.3, 22.65], [-4.21, 7.3, 19.83], [0.84, 4.39, 19.83], [-1.69, 5.84, 19.83], [-0.84, 7.3, 20.98], [-0.84, 4.38, 21.09], [-3.37, 5.84, 21.1], [4.21, 7.3, 22.86], [5.5, 5.06, 22.65], [2.98, 5.16, 22.65], [1.63, 7.3, 22.65], [0.85, 7.3, 19.83], [5.9, 4.39, 19.83], [3.37, 5.84, 19.83], [4.21, 7.3, 20.98], [4.21, 4.38, 21.09], [1.68, 5.84, 21.1], [2.96, 2.17, 0.83], [4.23, 0.02, 0.83], [1.68, 0.0, 0.76], [0.4, 2.19, 0.83], [-0.84, 1.46, 2.88], [-2.1, 3.65, 2.86], [0.42, 3.65, 2.86], [1.68, 1.46, 2.86], [0.42, 0.74, 4.92], [-0.85, 2.93, 4.92], [1.69, 2.92, 4.92], [2.96, 0.74, 4.92], [1.69, 0.0, 6.93], [0.41, 2.2, 6.97], [2.97, 2.2, 6.98], [4.23, 0.02, 6.97], [0.4, 3.65, 9.04], [1.7, 1.52, 8.96], [-0.87, 1.48, 9.1], [-2.09, 3.68, 9.04], [1.7, 2.93, 10.98], [3.06, 0.73, 11.29], [0.37, 0.83, 11.29], [-0.92, 2.94, 11.17], [1.68, 2.92, 12.86], [1.68, 0.0, 12.87], [-0.83, 1.46, 12.75], [-1.68, 2.92, 14.01], [3.37, 0.0, 14.05], [0.84, 1.46, 14.05], [1.69, 2.92, 15.51], [1.68, 0.0, 15.54], [-0.84, 1.46, 15.51], [3.37, 2.92, 16.92], [3.37, 0.0, 16.93], [0.84, 1.46, 16.93], [1.68, 2.92, 18.34], [1.68, 0.0, 18.35], [-0.85, 1.46, 18.35], [0.43, 6.55, 0.83], [1.7, 4.4, 0.83], [-0.84, 4.38, 0.77], [-2.13, 6.58, 0.83], [-3.37, 5.84, 2.88], [-4.63, 8.03, 2.86], [-2.11, 8.04, 2.86], [-0.84, 5.84, 2.86], [-2.1, 5.12, 4.92], [-3.36, 7.3, 4.92], [-0.84, 7.3, 4.92], [0.42, 5.11, 4.92], [-0.84, 4.38, 6.97], [-2.1, 6.57, 6.99], [0.43, 6.55, 6.97], [1.68, 4.38, 6.99], [-2.13, 8.03, 9.04], [-0.83, 5.82, 9.04], [-3.34, 5.86, 9.1], [-4.62, 8.05, 9.04], [-0.85, 7.3, 10.98], [0.44, 5.04, 11.17], [-2.05, 5.17, 11.17], [-3.4, 7.32, 11.17], [-0.84, 7.3, 12.86], [-0.84, 4.38, 12.74], [-3.38, 5.83, 12.75], [-4.21, 7.3, 14.02], [0.84, 4.39, 14.01], [-1.69, 5.84, 14.01], [-0.85, 7.3, 15.51], [-0.84, 4.38, 15.5], [-3.37, 5.84, 15.51], [0.84, 7.3, 16.93], [0.84, 4.38, 16.92], [-1.69, 5.84, 16.92], [-0.85, 7.3, 18.34], [-0.84, 4.38, 18.34], [-3.37, 5.84, 18.35], [5.48, 6.55, 0.83], [6.76, 4.4, 0.83], [4.21, 4.38, 0.76], [2.92, 6.57, 0.83], [1.68, 5.84, 2.89], [0.43, 8.03, 2.86], [2.95, 8.04, 2.86], [4.21, 5.83, 2.86], [2.95, 5.1, 4.92], [1.69, 7.3, 4.92], [4.21, 7.3, 4.92], [5.47, 5.12, 4.92], [4.22, 4.38, 6.96], [2.95, 6.55, 6.98], [5.48, 6.58, 6.99], [6.72, 4.39, 6.98], [3.0, 7.99, 8.96], [4.23, 5.82, 9.04], [1.69, 5.81, 9.1], [0.37, 8.01, 8.96], [4.22, 7.29, 10.98], [5.48, 5.08, 11.17], [2.98, 5.13, 11.17], [1.63, 7.2, 11.29], [4.21, 7.31, 12.86], [4.21, 4.38, 12.75], [1.68, 5.85, 12.75], [0.84, 7.3, 14.05], [5.89, 4.38, 14.02], [3.37, 5.84, 14.02], [4.22, 7.3, 15.51], [4.21, 4.38, 15.5], [1.68, 5.84, 15.51], [5.9, 7.3, 16.92], [5.9, 4.38, 16.93], [3.37, 5.84, 16.93], [4.21, 7.3, 18.34], [4.21, 4.38, 18.34], [1.68, 5.84, 18.35], [1.69, 0.0, 10.16]], "top_of_the_easiest_route_A": [[1.68, 2.92, 22.86], [2.97, 0.68, 22.65], [0.45, 0.78, 22.65], [-0.9, 2.92, 22.65], [-1.68, 2.92, 19.83], [3.37, 0.01, 19.83], [0.84, 1.46, 19.83], [1.68, 2.92, 20.98], [1.68, 0.0, 21.09], [-0.84, 1.46, 21.1], [-0.84, 7.3, 22.86], [0.45, 5.06, 22.65], [-2.08, 5.16, 22.65], [-3.43, 7.3, 22.65], [-4.21, 7.3, 19.83], [0.84, 4.39, 19.83], [-1.69, 5.84, 19.83], [-0.84, 7.3, 20.98], [-0.84, 4.38, 21.09], [-3.37, 5.84, 21.1], [4.21, 7.3, 22.86], [5.5, 5.06, 22.65], [2.98, 5.16, 22.65], [1.63, 7.3, 22.65], [0.85, 7.3, 19.83], [5.9, 4.39, 19.83], [3.37, 5.84, 19.83], [4.21, 7.3, 20.98], [4.21, 4.38, 21.09], [1.68, 5.84, 21.1], [2.96, 2.14, 0.83], [4.23, -0.01, 0.83], [1.68, -0.02, 0.77], [0.41, 2.17, 0.83], [-0.83, 1.41, 2.85], [-2.09, 3.6, 2.84], [0.45, 3.61, 2.85], [1.69, 1.4, 2.88], [0.42, 0.66, 4.92], [-0.79, 2.87, 4.86], [1.72, 2.86, 4.93], [2.97, 0.65, 4.96], [1.7, -0.06, 7.0], [0.48, 2.12, 6.97], [2.98, 2.11, 7.01], [4.22, -0.08, 7.05], [0.48, 3.76, 9.09], [1.71, 1.54, 9.06], [-0.84, 1.62, 9.08], [-1.99, 4.06, 9.45], [1.7, 2.99, 11.0], [2.99, 0.77, 11.21], [0.45, 0.86, 11.17], [-0.87, 2.97, 11.29], [1.68, 2.94, 12.88], [1.68, 0.03, 12.75], [-0.85, 1.49, 12.77], [-1.68, 2.94, 14.04], [3.36, 0.02, 14.03], [0.84, 1.48, 14.02], [1.68, 2.93, 15.52], [1.68, 0.02, 15.51], [-0.84, 1.47, 15.51], [3.37, 2.93, 16.93], [3.37, 0.01, 16.93], [0.84, 1.47, 16.93], [1.68, 2.93, 18.34], [1.68, 0.01, 18.35], [-0.84, 1.47, 18.35], [0.43, 6.52, 0.83], [1.71, 4.37, 0.83], [-0.84, 4.35, 0.76], [-2.13, 6.52, 0.81], [-3.37, 5.77, 2.9], [-4.61, 7.98, 2.87], [-2.1, 7.94, 2.81], [-0.84, 5.76, 2.87], [-2.09, 5.02, 4.95], [-3.35, 7.2, 4.92], [-0.82, 7.19, 4.92], [0.43, 5.03, 4.96], [-0.85, 4.26, 7.05], [-2.09, 6.49, 7.02], [0.45, 6.48, 7.0], [1.7, 4.32, 7.0], [-2.1, 8.13, 9.05], [-0.75, 6.01, 9.08], [-3.38, 6.0, 9.16], [-4.61, 8.16, 9.07], [-0.83, 7.43, 11.0], [0.44, 5.14, 11.19], [-2.07, 5.35, 11.35], [-3.43, 7.42, 11.2], [-0.85, 7.32, 12.87], [-0.85, 4.41, 12.79], [-3.38, 5.87, 12.8], [-4.21, 7.32, 14.03], [0.84, 4.4, 14.02], [-1.69, 5.86, 14.05], [-0.84, 7.32, 15.52], [-0.84, 4.4, 15.52], [-3.38, 5.86, 15.52], [0.84, 7.31, 16.93], [0.84, 4.39, 16.93], [-1.69, 5.85, 16.94], [-0.84, 7.31, 18.34], [-0.84, 4.39, 18.35], [-3.37, 5.85, 18.35], [5.49, 6.52, 0.81], [6.76, 4.37, 0.82], [4.22, 4.35, 0.75], [2.92, 6.55, 0.83], [1.69, 5.79, 2.9], [0.43, 7.98, 2.87], [2.94, 7.99, 2.86], [4.21, 5.78, 2.82], [2.98, 5.04, 4.92], [1.69, 7.24, 4.94], [4.21, 7.23, 4.86], [5.49, 4.93, 4.78], [4.21, 4.26, 6.96], [2.93, 6.5, 6.97], [5.54, 6.25, 6.64], [6.79, 4.25, 6.97], [2.91, 8.13, 9.11], [4.23, 5.94, 9.03], [1.72, 5.94, 9.12], [0.43, 8.18, 9.07], [4.17, 7.35, 11.03], [5.51, 5.16, 11.18], [2.96, 5.24, 11.18], [1.62, 7.38, 11.2], [4.22, 7.32, 12.89], [4.21, 4.41, 12.76], [1.68, 5.86, 12.76], [0.84, 7.32, 14.02], [5.89, 4.4, 14.02], [3.37, 5.86, 14.02], [4.21, 7.31, 15.52], [4.21, 4.39, 15.51], [1.68, 5.86, 15.51], [5.9, 7.31, 16.93], [5.9, 4.39, 16.93], [3.37, 5.85, 16.93], [4.21, 7.31, 18.34], [4.21, 4.39, 18.34], [1.68, 5.85, 18.35], [-2.27, 2.94, 8.07]]}, "run_times": ["search for forms and paths on the learned potential PET-MAD, 15 runs (108 to 148 atoms): 2 to 458 s each on 8 vCPUs (AMD EPYC, Intel Xeon).", "search for forms and paths on the learned potential PET-MAD (148 atoms): 1,456 s on 16 vCPUs (AMD EPYC).", "force constants on the learned potential PET-MAD, from which DFT's optimiser starts, 5 runs (147 to 148 atoms): 71 to 125 s each on 8 vCPUs (AMD EPYC, Intel Xeon).", "r²SCAN relaxations of forms, paths and saddles in the DFT code, 9 runs (147 to 148 atoms): 11 to 102 s each on one H100.", "r²SCAN single point, with a search for lower electronic states, in the DFT code, 10 runs (108 to 148 atoms): 39 to 69 s each on one H100.", "PBEsol stresses of the perfect crystal, for its lattice, in the DFT code (1 atoms): 4 s on 16 vCPUs (AMD EPYC).", "PBEsol single point, with a search for lower electronic states, in the DFT code, 8 runs (108 to 148 atoms): 23 to 52 s each on one H100.", "RPBE stresses of the perfect crystal, for its lattice, in the DFT code (1 atoms): 5 s on 16 vCPUs (AMD EPYC).", "RPBE single point, with a search for lower electronic states, in the DFT code, 8 runs (108 to 148 atoms): 25 to 34 s each on one H100.", "r²SCAN single point, with a search for lower electronic states, in the DFT code, 2 runs (108 to 147 atoms): 481 to 881 s each on 16 vCPUs (AMD EPYC).", "PBEsol single point, with a search for lower electronic states, in the DFT code (147 atoms): 477 s on 16 vCPUs (AMD EPYC).", "RPBE single point, with a search for lower electronic states, in the DFT code (147 atoms): 590 s on 16 vCPUs (AMD EPYC).", "r²SCAN relaxations of forms, paths and saddles in the DFT code, 5 runs (108 to 109 atoms): 190 to 2,265 s each on 8 vCPUs (AMD EPYC 9755)."]}